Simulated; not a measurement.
{"series": "Local modes of O_Se–v_W in bulk 2H-WSe₂, by charge", "what_changes": "the charge", "about": "These values are gathered from the members' own records, and the series may have further members that aren't given here. A pair of members is compared in the methods that have both. The methods disagree on it if two put it in opposite orders, each by more than any stated margin, and it's otherwise too close to tell if one is within that margin. Signs are counted likewise. A percentage is null where the mean size is within the margin. Agreement between methods doesn't show that they're right.", "quantities": [{"quantity": "the harmonic wavenumber of the highest local vibrational mode of the defect's light atoms and their neighbours, in cm⁻¹", "methods_and_checks": ["Plane-wave PAW DFT in VASP, by finite displacements, in cells of 64 to 224 sites. Each method relaxes the defect itself, on one fixed lattice. A mode counts as local only outside the host's phonon bands, so a defect with none may still vibrate faster than one whose mode lies in a gap between them. Another method's value is for the mode that is highest in r²SCAN, though it may not be that method's own highest. It's r²SCAN's value times their ratio, which may be from a smaller cell or fewer k-points. A small v is a vacancy. For modes of heavier atoms, r²SCAN passed a check against 45 measured lines in semiconductors, with none in an oxide. It found no mode for one. Its harmonic values of the rest were 2.0% off on average and 9% at worst, and its changes between defects in one host were 8% off, with the right sign in 269 of the 270 that were over 3%. HSE06 was about 2% off, and PBEsol and RPBE 3 to 4% too low."], "members": [{"member": "-3", "note": "In r²SCAN it lies 93% above the host's phonon bands. The light atom with the largest share is O (93%), which is nearest to W at 1.95 Å and W at 1.95 Å.", "r²SCAN": 605.0, "HSE06": 619.0, "PBEsol": 595.0, "RPBE": 580.0}, {"member": "-2", "note": "In r²SCAN it lies 94% above the host's phonon bands. The light atom with the largest share is O (93%), which is nearest to W at 1.94 Å and W at 1.96 Å. Its spin is undecided.", "r²SCAN": 606.0, "HSE06": 620.0, "PBEsol": 595.0, "RPBE": 582.0}, {"member": "-1", "note": "In r²SCAN it lies 94% above the host's phonon bands. The light atom with the largest share is O (93%), which is nearest to W at 1.95 Å and W at 1.96 Å. Its spin is undecided.", "r²SCAN": 607.0, "HSE06": 618.0, "PBEsol": 594.0, "RPBE": 581.0}, {"member": "0", "note": "In r²SCAN it lies 93% above the host's phonon bands. The light atom with the largest share is O (93%), which is nearest to W at 1.95 Å and W at 1.95 Å. Its spin is undecided.", "r²SCAN": 604.0, "HSE06": 616.0, "PBEsol": 590.0, "RPBE": 578.0}], "agreement": {"margin": 10.0, "all methods": {"on_each_member's_sign": {"agree": 4, "disagree": 0}, "on_each_pair's_order": {"agree": 0, "disagree": 0, "too_close_to_tell": 6}}, "HSE06 against r²SCAN": {"on_each_member's_sign": {"agree": 4, "disagree": 0}, "on_each_pair's_order": {"agree": 0, "disagree": 0, "too_close_to_tell": 6}, "mean_difference": 12.8, "mean_absolute_difference_as_percent_of_the_mean_size": 2.1, "mean_absolute_difference_in_changes_between_members_as_percent_of_their_mean_size": null}, "PBEsol against r²SCAN": {"on_each_member's_sign": {"agree": 4, "disagree": 0}, "on_each_pair's_order": {"agree": 0, "disagree": 0, "too_close_to_tell": 6}, "mean_difference": -12.0, "mean_absolute_difference_as_percent_of_the_mean_size": 2.0, "mean_absolute_difference_in_changes_between_members_as_percent_of_their_mean_size": null}, "RPBE against r²SCAN": {"on_each_member's_sign": {"agree": 4, "disagree": 0}, "on_each_pair's_order": {"agree": 0, "disagree": 0, "too_close_to_tell": 6}, "mean_difference": -25.2, "mean_absolute_difference_as_percent_of_the_mean_size": 4.2, "mean_absolute_difference_in_changes_between_members_as_percent_of_their_mean_size": null}}}]}